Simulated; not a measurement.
{"property": "nucleation of a metal on a surface: a small cluster, flat against heaped", "metal": "Sb", "atoms": 3, "substrate": "monolayer WS₂", "series": ["Sb clusters on monolayer WS₂, by the number of atoms", "Clusters of 3 atoms on monolayer WS₂, by the metal", "Clusters of 3 Sb atoms, by the substrate"], "slab": "It's one free-standing layer. Its cell has 48 atoms.", "method": "Plane-wave PAW DFT, with a dipole correction, a 2×2 k-mesh and 0.03 eV of Gaussian smearing, from which the energies are extrapolated to none. r²SCAN+rVV10 (cutoff 450 eV) chose the structures. PBEsol (420 eV) and rev-vdW-DF2 (420 eV) relaxed those again wherever they give a value, with no wider search. Each of these has its own lattice constant. In the DFT code each final energy had a search for lower electronic states with collinear spins, which doesn't try every magnetic order. There is no spin–orbit, zero-point or thermal term, and no vibrations were calculated. The free atom is in each method's lowest state, which needn't be the real atom's.", "search": "The learned potentials PET-MAD-S v1.6.0 and PET-OMat-S v1.0.0 (with D3) and a third one relaxed 370 random, grown and altered starts, and any that split or came within 4.3 Å of its periodic image was dropped. r²SCAN+rVV10 at 450 eV on a 1×1 k-mesh shifted off Γ began to relax 10 of their low structures, and went on with 8, of which 4 had the full settings. A potential also chose some of the relaxations' steps, but every structure here ends on DFT's own forces (at most 0.06 eV/Å, or 0.08 in the other relaxed methods).", "definitions": "A cluster is heaped if an atom sits on top of others, or stands over 1.2 Å above one and clearly further from the slab, so an upright one counts. Any other is called flat, and can be tilted, puckered or even three-dimensional. Either may be a saddle. One under which a bond of the slab has parted counts apart, as reacted. Reactions, alloying and defects weren't searched for. But for their difference, the energies are of the lower of flat and heaped, and a positive binding is a gain.", "known_errors": "This method missed our own marks against measurements. In r²SCAN+rVV10, dimers' binding on metals had a median error of 47% (0.09 eV; always guessing the measured median gives 34%), too strong in 6 of 14, with the right sign in 10 of 11 changes over 0.1 eV. Lone atoms' binding, nearly all on metals, had a median error of 26% (0.53 eV; always guessing the measured median gives 15%), too strong in 21 of 26, with the right sign in 48 of 62 changes over 0.1 eV. Whether the flat cluster of six is the lower gave the observed wetting in 50 of 59 pairs, and wrongly said 'wets' in 9 and 'does not wet' in 0, while guessing that metals alone are wetted gets 50. No nitride, silica or passivated face was among these. A search of twice the effort from another seed, on 25 random pairs of this sort, ended over 0.1 eV lower for 8 of 129 structures and as much higher for 1 (by at most 1.2 eV, or 11% of that one's binding against free atoms). It found 6 forms that the first hadn't, and missed 3. With a denser mesh (and a metal one layer thicker) or a wider sheet, the binding per atom of 12 clusters of four against free atoms moved by at most 0.09 eV (2%). Heaped less flat moved by at most 0.11 eV (10% of its mean size), but for one case whose new search missed the lowest heap, by 2.0 eV.", "energies_eV": {"binding per atom, against lone adatoms": {"r²SCAN+rVV10": 1.69, "PBEsol": 1.96, "rev-vdW-DF2": 1.81}, "binding of the last atom, against a lone adatom": {"r²SCAN+rVV10": 2.38, "PBEsol": 2.63, "rev-vdW-DF2": 2.35}, "binding per atom, against free atoms": {"r²SCAN+rVV10": 1.92, "PBEsol": 2.15, "rev-vdW-DF2": 2.1}}, "agreement_on_the_sign": {"binding per atom, against lone adatoms": "all 3 methods agree"}, "changes_of_form": ["Of the heaped structures that r²SCAN+rVV10 followed, 4 became flat. So the one that is given may be barely stable, or a saddle."], "structures_in_r²SCAN+rVV10": {"surface_cell_ang": [[12.68, 0.0], [6.34, 10.98]], "flat": {"shape": "planar", "raised_atoms": 0, "distances_between_neighbours_ang": [2.71, 2.71, 2.85], "each_atom's_nearest_in_the_slab_ang": ["S 3.58", "S 3.64", "S 3.57"], "heights_over_the_clean_slab's_highest_atom_but_H_ang": [3.34, 3.26, 3.5], "largest_move_of_a_slab_atom_but_H_ang": 0.01, "bader_charge_e": 0.14, "atoms'_Hirshfeld_moments_muB": [0.6, 0.5, -0.3], "moment_of_the_cell_muB": 1.0, "highest_filled_and_lowest_empty_level_on_the_mesh_from_the_vacuum_eV": [-4.75, -3.93], "binding_within_the_cluster_lifted_off_and_frozen_eV": 5.18, "binding_of_that_frozen_cluster_to_the_slab_eV": 0.59, "distance_to_its_periodic_image_ang": 10.3, "atoms_from_its_middle_ang": ["Sb -1.62 -0.10 -0.03", "Sb 0.80 1.40 -0.11", "Sb 0.81 -1.30 0.13"], "nearest_slab_atoms_ang": ["S 0.91 -1.98 -3.37", "S -0.68 0.77 -3.37", "S 2.50 0.77 -3.36", "S 0.91 3.51 -3.36", "S -2.27 -1.98 -3.37"]}, "heaped": {"shape": "planar", "raised_atoms": 1, "distances_between_neighbours_ang": [2.63, 2.68], "each_atom's_nearest_in_the_slab_ang": ["S 4.19", "S 3.17, S 3.60", "S 2.59"], "heights_over_the_clean_slab's_highest_atom_but_H_ang": [3.98, 2.96, 2.54], "largest_move_of_a_slab_atom_but_H_ang": 0.03, "bader_charge_e": 0.17, "atoms'_Hirshfeld_moments_muB": [-0.1, 0.8, 0.1], "moment_of_the_cell_muB": 1.0, "highest_filled_and_lowest_empty_level_on_the_mesh_from_the_vacuum_eV": [-4.98, -4.2], "binding_within_the_cluster_lifted_off_and_frozen_eV": 3.89, "binding_of_that_frozen_cluster_to_the_slab_eV": 0.55, "distance_to_its_periodic_image_ang": 8.0, "atoms_from_its_middle_ang": ["Sb 0.06 0.02 0.82", "Sb -2.36 0.00 -0.20", "Sb 2.31 -0.02 -0.62"], "nearest_slab_atoms_ang": ["S 1.92 0.03 -3.18", "S -1.24 0.04 -3.17"]}}, "lone_adatom": {"binding_against_the_free_atom_eV": {"r²SCAN+rVV10": 0.23, "PBEsol": 0.2, "rev-vdW-DF2": 0.29}, "in_r²SCAN+rVV10": {"each_atom's_nearest_in_the_slab_ang": ["S 3.62"], "heights_over_the_clean_slab's_highest_atom_but_H_ang": [3.13], "largest_move_of_a_slab_atom_but_H_ang": 0.01, "bader_charge_e": 0.07, "atoms'_Hirshfeld_moments_muB": [2.7], "moment_of_the_cell_muB": 3.0, "highest_filled_and_lowest_empty_level_on_the_mesh_from_the_vacuum_eV": [-5.51, -3.76]}}, "free_atom's_unpaired_electrons": {"r²SCAN+rVV10": 3.0, "PBEsol": 3.0, "rev-vdW-DF2": 3.0, "HSE06+D3(BJ)": 3.0}, "clean_slab_in_r²SCAN+rVV10": {"band_edges_from_the_vacuum_on_a_3x3_mesh_through_Gamma_eV": [-5.95, -3.98]}, "other_runs": "Those of the lone adatom, the clean slab and the other references are in this pair's record of two atoms, and each smaller cluster's in its own.", "notes_on_the_results": {"doubts": ["With 3 Sb, a heaped structure that was about 1.3 eV lower on the rough settings didn't keep that form as it was relaxed further. So the heaped one that is left lies high, and the energies that would rest on it are left out."]}, "run_times": ["relaxations with a learned potential, and not DFT, 4 runs (51 atoms): 1 to 6 s each on one shared H100.", "search for a cluster's structures on the learned potential PET-MAD-S v1.6.0 (51 atoms): 375 s on 8 vCPUs (AMD EPYC).", "search for a cluster's structures on the learned potential PET-OMat-S v1.0.0 (51 atoms): 269 s on 8 vCPUs (AMD EPYC).", "r²SCAN+rVV10 points of a first look at a cluster, in the DFT code, 3 runs (51 atoms): 71 to 173 s each on 8 vCPUs (AMD EPYC, AMD EPYC 9755, Intel Xeon).", "r²SCAN+rVV10 points of a first look at a cluster (first steps chosen on PET-MAD-S v1.6.0, corrected to them), in the DFT code (51 atoms): 104 s on 8 vCPUs (AMD EPYC).", "r²SCAN+rVV10 points of a first look at a cluster (first steps chosen on PET-OMat-S v1.0.0, corrected to them), in the DFT code, 6 runs (51 atoms): 82 to 315 s each on 8 vCPUs (AMD EPYC, AMD EPYC 9755, Intel Xeon).", "r²SCAN+rVV10 points that relax a cluster, in the DFT code, 3 runs (51 atoms): 28 to 464 s each on 8 vCPUs (AMD EPYC, Intel Xeon).", "r²SCAN+rVV10 points that relax a cluster (first steps chosen on PET-OMat-S v1.0.0, corrected to them), in the DFT code, 4 runs (51 atoms): 69 to 251 s each on 8 vCPUs (AMD EPYC).", "r²SCAN+rVV10 points that relax a cluster (first steps chosen on PET-MAD-S v1.6.0, corrected to them), in the DFT code (51 atoms): 62 s on 8 vCPUs (AMD EPYC).", "r²SCAN+rVV10 points that relax a cluster, with the search for lower states, in the DFT code, 2 runs (51 atoms): 134 to 300 s each on 16 vCPUs (AMD EPYC, AMD EPYC 9755).", "r²SCAN+rVV10 points that relax a cluster, with the search for lower states (first steps chosen on PET-OMat-S v1.0.0, corrected to them), in the DFT code, 2 runs (51 atoms): 567 to 899 s each on 16 vCPUs (AMD EPYC, Intel Xeon).", "PBEsol points that relax a cluster, with the search for lower states, in the DFT code, 2 runs (51 atoms): 103 to 156 s each on 16 vCPUs (AMD EPYC).", "rev-vdW-DF2 points that relax a cluster, with the search for lower states, in the DFT code, 2 runs (51 atoms): 113 to 154 s each on 16 vCPUs (AMD EPYC).", "r²SCAN+rVV10 single points of a cluster lifted off its slab, with the search for lower states, in the DFT code, 2 runs (3 atoms): 52 to 63 s each on 8 vCPUs (AMD EPYC)."]}